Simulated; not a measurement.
{"material": "perovskite SrTiO₃ with 4 Sn for Ti in 8 formula units, with its cations in a quasi-random order, stress-free", "wanted": "its energy against competing phases", "series": ["perovskite SrTiO₃ with 4 M for Ti in 8 formula units, with its cations in a quasi-random order, stress-free: M changes", "perovskite SrTiO₃ with n times 1 Sn for Ti, with its cations in a quasi-random order, stress-free: the share changes", "perovskite ATiO₃ with 4 Sn for Ti in 8 formula units, with its cations in a quasi-random order, stress-free: A changes", "perovskite SrMO₃ with 4 Sn for M in 8 formula units, with its cations in a quasi-random order, stress-free: M changes"], "method": "Plane-wave PAW DFT in VASP 6.6.1 (a patched build, r10), at 0 K and without spin, in a neutral periodic cell, Sr₈Ti₄Sn₄O₂₄. It has a cutoff of 600 eV, mostly the GW potentials, a correction for Pulay stress, and 8 k-points, moved a quarter of a step off Γ. Its cations' order is the one in that cell whose pair correlations are nearest to a random alloy's. The learned potential PET-MAD searched for distortions from 34 shaken starts, and PBEsol relaxed its lowest minimum. As the cell repeats, its added Sn atoms form an endless network of sites under 4 Å apart. Each functional relaxed the atoms and the lattice itself, and went on downhill wherever a vibration at Γ was unstable, alone or with a strain, whose stiffness was taken from the learned potential. So only distortions with this cell's period were tried. Each other phase has its own search and relaxations, in a cell and on a k-mesh of its own. HSE06's energies are for the r²SCAN+rVV10 structures, as PBEsol's on a fine k-mesh plus the hybrid's change from it on a coarse one.", "definitions": "A formula unit is that of the undoped host, SrTiO₃, with its share of any added or missing atoms. Energies have no zero-point or thermal part, and no surfaces. A cell's framework is the bonds of the cations on Ti's sites, up to 1.3 times each one's mean length. The cell counts as its phase while it keeps most of the ideal framework's bonds, gains few others, and keeps roughly its shape, so it may be tilted, distorted, or rebuilt around a dopant. Coordinations are Hoppe's effective ones. Other compounds of these elements, which weren't tried, may lie lower.", "known_errors": ["These energies have no check against measurements for such oxides.", "In four cases, finer k-meshes moved these energies by up to 1.5 meV per formula unit (6% of that difference), and HSE06's by up to 4 meV (1% of that one).", "A doped cell is one arrangement, and not an average over them. So the arrangement, and the cell's shape, can decide the sign of a change, and of a trend with the share.", "The learned potential slightly favours polar forms. Of the first 135 cells that were searched again from another seed, two ended lower, by 1 and 4 meV per formula unit. "], "a_formula_unit_could_split_into": {"perovskite SrTiO₃": 0.5, "perovskite SrSnO₃": 0.5}, "its energy over the compounds into which it could split, in meV per formula unit": {"r²SCAN+rVV10": 40.7, "PBEsol": 47.4, "LDA": 49.4, "HSE06": 45.5, "methods_agree_on_the_sign": "yes"}, "each_phase_in_r²SCAN+rVV10": {"perovskite": {"space_group": "Cc", "a_b_c_A": [3.982, 3.982, 3.945], "volume_per_formula_unit_A3": 62.54, "mean_bond_A_and_coordination": {"Sr": [2.725, 10.1], "Ti": [1.954, 5.8], "Sn": [2.04, 6.0]}, "framework's_bonds": {"ideal": 48, "lost": 0, "new": 0}, "largest_shift_from_an_ideal_site_A": 0.48, "HSE06_gap_eV": 4.33}, "perovskite SrTiO₃": {"space_group": "Cc", "a_b_c_A": [3.899, 3.899, 3.894], "volume_per_formula_unit_A3": 59.2, "mean_bond_A_and_coordination": {"Sr": [2.743, 11.7], "Ti": [1.949, 5.9]}, "framework's_bonds": {"ideal": 24, "lost": 0, "new": 0}, "largest_shift_from_an_ideal_site_A": 0.13, "HSE06_gap_eV": 3.49}, "perovskite SrSnO₃": {"space_group": "Pnma", "a_b_c_A": [4.039, 4.039, 4.034], "volume_per_formula_unit_A3": 65.81, "mean_bond_A_and_coordination": {"Sr": [2.672, 8.4], "Sn": [2.057, 6.0]}, "framework's_bonds": {"ideal": 24, "lost": 0, "new": 0}, "largest_shift_from_an_ideal_site_A": 0.4, "HSE06_gap_eV": 3.63}}, "run_times": ["a search with the learned potential PET-MAD, 3 runs (20 to 40 atoms): 63 to 245 s each on 16 vCPUs (AMD EPYC, Intel Xeon).", "PBEsol relaxation in VASP, 2 runs (40 atoms): 389 to 503 s each on 32 vCPUs (AMD EPYC, Intel Xeon).", "PBEsol forces on displaced atoms in VASP, 7 runs (40 atoms): 2,037 to 3,468 s each on 32 vCPUs (AMD EPYC).", "r²SCAN+rVV10 relaxation in VASP, 5 runs (40 atoms): 1,018 to 1,819 s each on 32 vCPUs (AMD EPYC, Intel Xeon).", "PBEsol permittivity and Born charges by perturbation theory in VASP, 2 runs (40 atoms): 2,356 to 4,428 s each on 32 vCPUs (AMD EPYC, Intel Xeon).", "r²SCAN+rVV10 forces on displaced atoms in VASP, 9 runs (40 atoms): 750 to 1,573 s each on 32 vCPUs (AMD EPYC, Intel Xeon).", "r²SCAN+rVV10 relaxation under constant forces in VASP, 5 runs (40 atoms): 915 to 1,719 s each on 32 vCPUs (AMD EPYC, Intel Xeon).", "r²SCAN+rVV10 levels on a fine mesh in VASP (40 atoms): 842 s on 32 vCPUs (Intel Xeon).", "PBEsol relaxation under constant forces in VASP, 3 runs (40 atoms): 196 to 1,278 s each on 32 vCPUs (AMD EPYC, Intel Xeon).", "PBEsol levels on a fine mesh in VASP, 2 runs (40 atoms): 472 to 929 s each on 32 vCPUs (AMD EPYC, Intel Xeon).", "LDA relaxation in VASP, 3 runs (40 atoms): 592 to 1,247 s each on 32 vCPUs (AMD EPYC, Intel Xeon).", "LDA forces on displaced atoms in VASP, 8 runs (40 atoms): 826 to 1,646 s each on 32 vCPUs (AMD EPYC, Intel Xeon).", "LDA permittivity and Born charges by perturbation theory in VASP (40 atoms): 2,283 s on 32 vCPUs (AMD EPYC).", "LDA relaxation under constant forces in VASP, 2 runs (40 atoms): 517 to 703 s each on 32 vCPUs (AMD EPYC).", "LDA levels on a fine mesh in VASP (40 atoms): 374 s on 32 vCPUs (Intel Xeon).", "HSE06 single point in VASP, 3 runs (20 to 40 atoms): 371 to 1,358 s each on 32 vCPUs (AMD EPYC, Intel Xeon).", "dielectric-dependent hybrid single point in VASP (40 atoms): 860 s on 32 vCPUs (AMD EPYC).", "PBEsol relaxation in VASP, 4 runs (20 atoms): 125 to 316 s each on 16 vCPUs (AMD EPYC, Intel Xeon).", "PBEsol forces on displaced atoms in VASP, 4 runs (20 atoms): 845 to 1,289 s each on 16 vCPUs (AMD EPYC).", "r²SCAN+rVV10 relaxation in VASP, 3 runs (20 atoms): 293 to 1,237 s each on 16 vCPUs (AMD EPYC).", "PBEsol permittivity and Born charges by perturbation theory in VASP, 2 runs (20 atoms): 1,308 to 2,349 s each on 16 vCPUs (AMD EPYC).", "r²SCAN+rVV10 forces on displaced atoms in VASP, 6 runs (20 atoms): 593 to 982 s each on 16 vCPUs (AMD EPYC).", "LDA relaxation in VASP, 2 runs (20 atoms): 261 to 856 s each on 16 vCPUs (AMD EPYC).", "LDA forces on displaced atoms in VASP, 4 runs (20 atoms): 135 to 669 s each on 16 vCPUs (AMD EPYC).", "PBEsol levels on a fine mesh in VASP, 2 runs (20 atoms): 176 to 277 s each on 16 vCPUs (AMD EPYC)."]}